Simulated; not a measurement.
{"formula": "La2ZnSe4", "space_group": "Fd-3m", "property": "quasiparticle band gap", "method": {"name": "G₀W₀ from r²SCAN, without phonons or spin–orbit coupling, but for the values that name the coupling", "program": "dft", "known_error": "In our tests on 44 semiconductors without heavy atoms, none an oxide, G₀W₀ from r²SCAN missed the measured band gap by 0.15 eV on average, and was more often too wide."}, "notes": ["For the gap with spin–orbit coupling, each band edge is moved as the coupling moves it in r²SCAN.", "The DFT code gives the quasiparticle levels, and our own scripts extrapolate them in plane waves and k-points and interpolate them onto a denser mesh of k-points."], "structure": {"origin_choice": 2, "cell": {"a": 11.884}, "sites": [["La", "16c", 0, 0, 0], ["Zn", "8b", 0.375, 0.375, 0.375], ["Se", "32e", 0.2525, 0.2525, 0.2525]], "relaxed_in": "r²SCAN+rVV10", "starting_structure": "a guess, made by putting other elements into a known structure and scaling its cell"}, "values": {"band_gap_eV": 1.33, "gap_type": "direct", "valence_top_at": "Γ", "conduction_bottom_at": "Γ", "least_direct_gap_eV": 1.33, "numerical_error_eV": 0.07, "quasiparticle_weight_at_valence_top": 0.75, "quasiparticle_weight_at_conduction_bottom": 0.78, "gap_between_the_same_states_in_r²SCAN_eV": 0.67, "gap_between_the_same_states_with_bare_exchange_eV": 6.2, "band_gap_with_spin_orbit_eV": 1.21, "least_direct_gap_with_spin_orbit_eV": 1.21}, "measured": ["Measured on ZnLa2Se4 (phase not stated): band gap 1.86 eV."], "ground_state": {"method": "r²SCAN+rVV10", "program": "dft", "energy_above_hull_meV_per_atom": 192, "band_gap_eV": 0.64, "magnetic_order": "none"}, "notes_on_the_results": {"notes": ["G₀W₀ starts from r²SCAN without rVV10, whose gap on this structure is 0.67 eV.", "On 27 k-points, with the screening and the empty bands cut off at 100 eV, G₀W₀'s gap is an unconverged 1.08 eV. Extrapolating the mesh, from 16 and 27 points, changes that by +0.03 eV. Extrapolating the basis, by runs with harder PAW files and cutoffs of up to 260 eV on a coarser mesh, and by a remainder that is fitted to higher cutoffs in small cells, changes it by +0.22 eV. The numerical error is about ±0.07 eV, mostly from the basis."]}, "run_times": {"this_property": ["G₀W₀@r²SCAN quasiparticle energies with their ground state, 4 runs (14 atoms): from 16 s (1 k-point, 1,051 bands, 100 eV screening cutoff) to 81 s (16 k-points, 1,051 bands, 100 eV screening cutoff) on 4 vCPUs (AMD EPYC), summing to 2.9 min.", "G₀W₀@r²SCAN quasiparticle energies with their ground state, 2 runs (14 atoms): 29 s (3×3×3 k-mesh, 1,051 bands, 100 eV screening cutoff) and 65 s (1 k-point, 4,100 bands, 260 eV screening cutoff) on 16 vCPUs.", "r²SCAN+rVV10 single point with band energies (14 atoms, 4×4×4 k-mesh, bands at 4 k-points): 11 s on 4 vCPUs (AMD EPYC).", "r²SCAN single point, 2 runs (14 atoms): 12 s (3×3×3 k-mesh) and 13 s (5×5×5 k-mesh) on 4 vCPUs (AMD EPYC).", "r²SCAN single point with band energies, 2 runs (14 atoms, 4×4×4 k-mesh): 14 s (bands at 2 k-points) and 25 s (bands at 32 k-points) on 4 vCPUs (AMD EPYC).", "r²SCAN+SOC single point with band energies (14 atoms, 4×4×4 k-mesh, with a search for the band edges over many further k-points): 22 s on 16 vCPUs (Intel Xeon).", "Together these used 48 vCPU-minutes."]}}